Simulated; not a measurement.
{"formula": "Fr2AgSbI6", "space_group": "Fm-3m", "property": "band gap", "method": {"name": "HSE06, without phonons or spin–orbit coupling, but for the values that name the coupling", "program": "dft", "known_error": "In our tests on 80 compounds of Cu or Ag, HSE06 missed the measured gap by 0.35 eV on average, and was usually too narrow."}, "notes": ["HSE06's band edges were sought on its k-mesh, at points where the ground state's bands lie at or near their edges, and where its own levels pointed to a narrower gap. So a place that symmetry doesn't fix is usually taken from those bands, and is only rough.", "The change that spin–orbit coupling makes to the gap is from HSE06 made self-consistent with it.", "Coordinates of k are in the reciprocal axes of the conventional cell.", "The remaining notes are on the crystal's structure and ground state.", "Nearly all the compounds of Fr from which the hull is built are copies of like elements' compounds, so a missing competing phase is likelier than usual."], "structure": {"cell": {"a": 11.932}, "sites": [["Fr", "8c", 0.25, 0.25, 0.25], ["Ag", "4a", 0, 0, 0], ["Sb", "4b", 0.5, 0.5, 0.5], ["I", "24e", 0.2482, 0, 0]], "relaxed_in": "r²SCAN+rVV10", "starting_structure": "a guess, made by putting other elements into another crystal's structure, with its cell estimated from like compounds, by learned potentials and a fit to DFT's volumes"}, "values": {"band_gap_eV": 0.86, "gap_type": "indirect", "valence_top_at": "X", "conduction_bottom_at": "L", "least_direct_gap_eV": 2.01, "least_direct_gap_at": "near k = (0.64, 0.53, 0.34)", "band_gap_with_spin_orbit_eV": 0.78, "least_direct_gap_with_spin_orbit_eV": 1.84}, "ground_state": {"method": "r²SCAN+rVV10", "program": "dft", "energy_above_hull_meV_per_atom": 11, "band_gap_eV": 0.53, "band_gap_with_spin_orbit_eV": 0.47, "magnetic_order": "none"}, "run_times": {"this_property": ["HSE06 single point with band energies (10 atoms, 3×3×3 k-mesh, bands at 4 k-points): 42 s on 32 vCPUs (Intel Xeon).", "HSE06 single point with band energies (10 atoms, 2×2×2 k-mesh, bands at 1 k-point): 8 s on 16 vCPUs (AMD EPYC).", "HSE06 single point (10 atoms, 3×3×3 k-mesh): 36 s on 16 vCPUs (Intel Xeon).", "HSE06+SOC single point with band energies (10 atoms, 2×2×2 k-mesh, bands at 1 k-point): 5.1 min on 32 vCPUs (Intel Xeon).", "Together these used 3.3 vCPU-hours."]}}